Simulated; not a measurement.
{"title": "Diffusion of S through WSi₂, as an interstitial", "series": ["Light impurities in WSi₂, between the sites", "S in silicides, between the sites"], "method": "Plane-wave PAW DFT in VASP 6.6.1, in a neutral periodic cell of the ideal crystal, of fixed size, with no spin–orbit coupling. The supercells have no spin, though PBEsol tested the guest's main structures for a moment. The learned potentials PET-OMat-S 1.0 and PET-MAD-S 1.6 proposed structures and shaped the optimiser's steps, and give none of the values. r²SCAN relaxed them with quicker settings: a coarse 2×2×2 k-mesh, a smearing of 0.2 eV, a cutoff of 400 eV, and softer PAW datasets, some with fewer semicore shells. Those also gave the guest's force constants, by central differences with the host held still. Its final energies are single points at 500 eV, with the recommended or harder datasets, on a 4×4×4 mesh in the coarse mesh's density (Harris's energy), extrapolated from a smearing of 0.1 eV to none. For those each structure was given any symmetry that it had within 0.1 Å, and stretched to those datasets' lattice, which was relaxed at 800 eV. r²SCAN+rVV10, PBEsol and RPBE gave single points at those structures on the coarse mesh, stretched to each one's own lattice (for r²SCAN+rVV10 only to first order, by the pressure), and take r²SCAN's correction for the mesh and its force constants. Each relaxed its own gases and elements.", "search": "Between them the potentials found 20 forms and tried 124 paths. r²SCAN's runs on those that could matter numbered 29 for single points, 1 for relaxations and 5 for searches for saddles. Each new saddle that converged was followed down to its ends. Twenty random cases were searched again, harder and from another seed but with the same potentials. They gave no path that was over 0.02 eV (1%) lower. The guest may push out a host atom that stays near, but the crystal has no other defect. In a real film, grain boundaries are often much faster than the lattice.", "definitions": "A migration barrier is the highest saddle of the lowest path found on which the guest can travel without end in those directions, over its lowest form. Directions are on the conventional cell's three axes. The diffusivity is a lone interstitial's, from harmonic transition-state theory for each hop found, summed over the crystal's network of them. It counts only the guest's own vibrations, and leaves out the host's, tunnelling, recrossing, expansion, melting and changes of phase. The theory fails where a barrier is under a few kT, and an error of 0.1 eV is 0.75 decades at 400 °C. The activation energy and D₀ are those of the tangent to ln D against 1/kT. The permeability is the interstitials' steady flux times a film's thickness, with 1 bar of each named gas on one side and no guest on the other. It assumes a dilute solution, surfaces in equilibrium with the gases, and that no compound of the guest forms, so under a reactive gas it's only a coefficient, to be scaled down to the guest's real activity. A relaxation volume is the defect's swelling of the crystal at a fixed shape: the rise in the cell's pressure times its volume, over the bulk modulus for an even scaling of the perfect crystal. A free crystal's can differ much where the crystal is anisotropic or its atoms shift under pressure, and a small one even in sign. The strain energy is roughly what the even swelling would release, and hasn't been taken off.", "known_errors": "We found no sound measurement for this sort of guest and host, so these values are unchecked. In tests, a still finer mesh moved barriers by up to 0.04 eV (3%) in eight cases, harder datasets at 600 eV by up to 0.01 eV (1%) in six, and a self-consistent density by as much in five. The fine mesh's own correction can be 0.2 eV (about 10%), so the path that the coarse one chose may not be quite the lowest. The cell's size wasn't tested. Relaxation volumes come from the coarse mesh, and were up to 12% off for five interstitials, and probably about 20% for copper's vacancy, though one doubtful test gave 50%. A hop that seemed to lie well under the highest had only one single point, which can miss its top.", "doubts": ["Some of these results are doubtful; see the notes after them."], "host": {"name": "WSi₂", "structure": "tetragonal MoSi₂ type", "space_group": "I4/mmm (139)", "r²SCAN lattice constants, Å": [3.213, 3.213, 7.805], "r²SCAN bulk modulus, under a uniform stretch with no relaxation, GPa": 238, "supercell": "192 sites, about 15 Å or more from their images", "formation energy, eV per atom": {"r²SCAN": -0.3, "r²SCAN+rVV10": -0.33, "PBEsol": -0.45, "RPBE": -0.31}, "r²SCAN mean Bader charges, e": {"W": 0.08, "Si": -0.04}}, "traps": "In r²SCAN, the Si vacancy binds this guest by 7.02 eV. In r²SCAN, the W vacancy binds this guest by 5.11 eV. With vacancies in equilibrium, r²SCAN has at most about 10^-38 of the guests as interstitials at 400 °C. So a measured diffusivity would be that much lower, unless the guest moves faster with vacancies, which wasn't calculated. Such traps lower the effective diffusivity, but not the steady permeation by interstitials.", "values": {"migration barrier within the (0 0 1) plane, eV": {"static": {"r²SCAN": 1.04, "r²SCAN+rVV10": 1.05, "PBEsol": 1.17, "RPBE": 1.11}, "with zero-point energies": {"r²SCAN": 1.02, "r²SCAN+rVV10": 1.03, "PBEsol": 1.15, "RPBE": 1.09}}, "migration barrier in all three dimensions, eV": {"static": {"r²SCAN": 1.89, "r²SCAN+rVV10": 1.88, "PBEsol": 1.96, "RPBE": 1.96}, "with zero-point energies": {"r²SCAN": 1.85, "r²SCAN+rVV10": 1.84, "PBEsol": 1.92, "RPBE": 1.91}}, "agreement": "r²SCAN, r²SCAN+rVV10, PBEsol and RPBE put the lowest static barrier from 1.04 to 1.17 eV, a spread of 12% of r²SCAN's value.", "diffusivity in the fastest direction": {"direction, in r²SCAN at 400 °C": "within the (0 0 1) plane", "log₁₀ D, with D in m²/s": {"100 °C": {"r²SCAN": -20.3, "r²SCAN+rVV10": -20.4, "PBEsol": -22.0, "RPBE": -21.2}, "400 °C": {"r²SCAN": -14.1, "r²SCAN+rVV10": -14.1, "PBEsol": -15.0, "RPBE": -14.6}, "800 °C": {"r²SCAN": -11.2, "r²SCAN+rVV10": -11.3, "PBEsol": -11.8, "RPBE": -11.5}}, "activation energy at 400 °C, eV": {"r²SCAN": 1.02, "r²SCAN+rVV10": 1.03, "PBEsol": 1.16, "RPBE": 1.09}, "log₁₀ D₀ at 400 °C, with D₀ in m²/s": {"r²SCAN": -6.4, "r²SCAN+rVV10": -6.4, "PBEsol": -6.4, "RPBE": -6.4}}, "diffusivity in the slowest direction": {"direction, in r²SCAN at 400 °C": "along [0 0 1]", "log₁₀ D, with D in m²/s": {"100 °C": {"r²SCAN": -30.5, "r²SCAN+rVV10": -30.4, "PBEsol": -31.4, "RPBE": -31.4}, "400 °C": {"r²SCAN": -19.2, "r²SCAN+rVV10": -19.1, "PBEsol": -19.7, "RPBE": -19.7}, "800 °C": {"r²SCAN": -13.9, "r²SCAN+rVV10": -13.9, "PBEsol": -14.3, "RPBE": -14.2}}, "activation energy at 400 °C, eV": {"r²SCAN": 1.88, "r²SCAN+rVV10": 1.87, "PBEsol": 1.95, "RPBE": 1.95}, "log₁₀ D₀ at 400 °C, with D₀ in m²/s": {"r²SCAN": -5.1, "r²SCAN+rVV10": -5.1, "PBEsol": -5.1, "RPBE": -5.1}}, "log₁₀ of the permeability in the fastest direction, in atoms m⁻¹ s⁻¹": {"under S₂": {"100 °C": {"r²SCAN": -86.1, "r²SCAN+rVV10": -84.6, "PBEsol": -76.7, "RPBE": -81.5}, "400 °C": {"r²SCAN": -40.0, "r²SCAN+rVV10": -39.2, "PBEsol": -34.8, "RPBE": -37.5}, "800 °C": {"r²SCAN": -18.7, "r²SCAN+rVV10": -18.1, "PBEsol": -15.4, "RPBE": -17.1}}, "under H₂S and H₂": {"100 °C": {"r²SCAN": -94.0, "r²SCAN+rVV10": -92.4, "PBEsol": -86.6, "RPBE": -88.9}, "400 °C": {"r²SCAN": -43.4, "r²SCAN+rVV10": -42.5, "PBEsol": -39.3, "RPBE": -40.5}, "800 °C": {"r²SCAN": -19.9, "r²SCAN+rVV10": -19.3, "PBEsol": -17.2, "RPBE": -18.0}}}}, "the lowest form, in r²SCAN": {"form": "The guest lies 1.67 Å from the nearest site, which is one of Si.", "guest's nearest atoms' distances, Å": {"Si": [2.11, 2.11, 2.57, 2.57, 2.65, 2.65], "W": [2.19, 2.19]}, "guest's Bader charge, e": -1.66, "guest's Bader volume, Å³": 14.5, "quanta of the guest's vibrations, meV": [50, 54, 69], "relaxation volume, Å³": 23.9, "strain energy of the fixed cell, eV": 0.16, "atoms around the guest (x y z from it, Å)": "Si 2.00 0.00 0.66; Si -2.00 0.00 0.66; W 0.00 -1.95 -1.01; W 0.00 1.95 -1.01; Si 0.00 1.75 1.88; Si 0.00 -1.75 1.88; Si 1.55 0.00 -2.15; Si -1.55 0.00 -2.15; W 1.62 0.00 3.10; W -1.62 0.00 3.10"}, "the highest saddle for travel within the (0 0 1) plane, in r²SCAN": {"on a hop in which": "the guest moves 1.27 Å", "form": "The guest lies 1.47 Å from the nearest site, which is one of Si.", "guest's nearest atoms' distances, Å": {"Si": [2.03, 2.03], "W": [2.13, 2.47, 2.47]}, "guest's Bader charge, e": -1.6, "guest's Bader volume, Å³": 14.8, "quanta of the guest's vibrations across the path, meV": [55, 79], "relaxation volume, Å³": 24.7, "strain energy of the fixed cell, eV": 0.18, "atoms around the guest (x y z from it, Å)": "Si 1.07 -0.69 -1.58; Si 0.69 -1.07 1.58; W -1.51 1.51 0.00; W 2.22 1.09 -0.03; W -1.09 -2.22 0.03; Si 0.46 2.71 1.28; Si -2.71 -0.46 -1.28; Si 0.45 2.73 -1.29; Si -2.73 -0.45 1.29; Si -1.17 1.17 2.59; Si -1.17 1.17 -2.59; W 2.23 -2.23 0.00"}, "the highest saddle for travel in all three dimensions, in r²SCAN": {"on a hop in which": "the guest moves 1.75 Å, an atom of Si moves 1.44 Å and an atom of Si moves 1.44 Å", "form": "The guest lies 1.54 Å from the nearest site, which is one of Si.", "guest's nearest atoms' distances, Å": {"Si": [2.1, 2.1, 2.29, 2.29], "W": [2.51, 2.51]}, "guest's Bader charge, e": -1.94, "guest's Bader volume, Å³": 16.1, "quanta of the guest's vibrations across the path, meV": [36, 43], "relaxation volume, Å³": 20.7, "strain energy of the fixed cell, eV": 0.12, "atoms around the guest (x y z from it, Å)": "Si -0.24 -2.01 -0.55; Si 2.01 0.24 0.55; Si -0.30 2.17 -0.66; Si -2.17 0.30 0.66; W -0.25 -1.50 2.00; W 1.50 0.25 -2.00; W -0.28 1.92 1.97; W -1.92 0.28 -1.97; Si 1.47 -3.05 0.72; Si 3.05 -1.47 -0.72; Si -0.23 -1.33 -3.21; Si 1.33 0.23 3.21"}, "path": {"about": "These hops can be repeated without end, with any steps between forms that differ by under 0.35 Å, which are taken to have no barrier and aren't listed. Energies here are r²SCAN's with the quicker settings, which can be 0.1 eV or more off, over form A, which is the lowest. A form with no energy wasn't fully relaxed in DFT, and its shape may be a learned potential's.", "forms": {"A": {"energy, eV": 0.0, "form": "The guest lies 1.67 Å from the nearest site, which is one of Si.", "guest's nearest atoms' distances, Å": {"Si": [2.11, 2.11, 2.57, 2.57, 2.65, 2.65], "W": [2.19, 2.19]}}, "B": {"energy, eV": null, "form": "The guest lies 1.57 Å from the nearest site, which is one of Si.", "guest's nearest atoms' distances, Å": {"Si": [2.07, 2.07, 2.68, 2.68], "W": [2.17, 2.17]}}}, "hops": [{"from": "A", "to": "B", "in which": "the guest moves 1.09 Å", "top, eV": 0.82}, {"from": "B", "to": "B", "in which": "the guest moves 1.27 Å", "top, eV": 1.02}, {"from": "B", "to": "A", "in which": "the guest moves 1.09 Å", "top, eV": 0.82}]}, "notes_on_the_results": {"doubts": ["Vacancies' energies converge slowly with the cell's size in MoSi₂ and WSi₂. "]}, "run_times": ["a perfect crystal, relaxed in r²SCAN in VASP, 4 runs (1 to 3 atoms): 74 to 657 s each on 32 vCPUs (AMD EPYC, Intel Xeon).", "a perfect crystal, relaxed in PBEsol in VASP, 3 runs (1 to 3 atoms): 35 to 256 s each on 32 vCPUs (AMD EPYC).", "a perfect crystal, relaxed in RPBE in VASP, 3 runs (1 to 3 atoms): 33 to 394 s each on 32 vCPUs (AMD EPYC, Intel Xeon).", "a perfect crystal, relaxed in r²SCAN+rVV10 in VASP, 3 runs (1 to 3 atoms): 73 to 430 s each on 32 vCPUs (AMD EPYC).", "a reference gas, relaxed in r²SCAN in VASP, with its vibrations, 3 runs (2 to 3 atoms): 197 to 384 s each on 16 vCPUs (AMD EPYC).", "a reference gas, relaxed in PBEsol in VASP, with its vibrations, 3 runs (2 to 3 atoms): 159 to 232 s each on 16 vCPUs (AMD EPYC).", "a reference gas, relaxed in RPBE in VASP, with its vibrations, 3 runs (2 to 3 atoms): 90 to 222 s each on 16 vCPUs (AMD EPYC, Intel Xeon).", "a reference gas, relaxed in r²SCAN+rVV10 in VASP, with its vibrations, 3 runs (2 to 3 atoms): 550 to 1,131 s each on 16 vCPUs (AMD EPYC, Intel Xeon).", "single points in r²SCAN and r²SCAN+rVV10 in VASP, with Bader charges by critic2, and r²SCAN's levels on the fine mesh, 5 runs (192 to 193 atoms): 6,488 to 14,353 s each on 32 vCPUs (AMD EPYC, Intel Xeon).", "a PBEsol single point in VASP, on the coarse mesh, 5 runs (192 to 193 atoms): 1,348 to 2,474 s each on 16 vCPUs (AMD EPYC).", "a RPBE single point in VASP, on the coarse mesh, 5 runs (192 to 193 atoms): 1,541 to 2,993 s each on 16 vCPUs (AMD EPYC, Intel Xeon).", "a search for forms and paths with the learned potential PET-OMat-S 1.0, which only proposes structures (193 atoms): 2,573 s on 8 vCPUs (AMD EPYC).", "a search for forms and paths with the learned potential PET-MAD-S 1.6, which only proposes structures (193 atoms): 2,007 s on 8 vCPUs (AMD EPYC).", "the choice of the next runs, with any further paths from the learned potential PET-OMat-S 1.0, 5 runs: 2 to 3 s each on 4 vCPUs (AMD EPYC, Intel Xeon).", "a r²SCAN single point in VASP, to screen a proposed structure, 29 runs (193 atoms): 1,353 to 4,327 s each on 16 vCPUs (AMD EPYC, Intel Xeon).", "a r²SCAN relaxation in VASP, with the guest's force constants (193 atoms): 4,578 s on 32 vCPUs (AMD EPYC).", "a r²SCAN search for a saddle in VASP, with the guest's force constants and a descent to its ends, 3 runs (193 atoms): 7,915 to 12,342 s each on 32 vCPUs (AMD EPYC, Intel Xeon).", "a r²SCAN search for a saddle in VASP, from an elastic band, with the guest's force constants and a descent to its ends, 2 runs (193 atoms): 29,250 to 34,688 s each on 32 vCPUs (AMD EPYC, Intel Xeon).", "PBEsol single points in VASP, with and without spin, 2 runs (193 atoms): 3,804 to 4,875 s each on 16 vCPUs (AMD EPYC)."]}